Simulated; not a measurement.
{"series": "Al5Mo (space group R-3c) with any excess held in solution", "what_changes": "the composition", "about": "These values are gathered from the members' own records, and the series may have further members that aren't given here. A pair of members is compared in the methods that have both. The methods disagree on it if two put it in opposite orders, each by more than any stated margin, and it's otherwise too close to tell if one is within that margin. Signs are counted likewise. A percentage is null where the mean size is within the margin. Agreement between methods doesn't show that they're right.", "quantities": [{"quantity": "the activation energy for carrying Al through the bulk, in the direction where it's least, in eV", "methods_and_checks": ["Plane-wave DFT, on the structures of each member's meta-GGA, which began from a learned potential's search. PBEsol and RPBE are single points. An activation energy is the slope of the net transport's Arrhenius plot at 300 °C, with dilute defects in equilibrium, and includes their formation. In a compound a tracer's can be lower. This method missed its lab check. The main method differed from the measured values of 12 energies of vacancies' formation and migration by 12% on average; 5 elements' activation energies of self-diffusion by 3% on average; 5 elements' diffusion coefficients at high temperatures by a factor of 6.9 on average (all too low); 7 tracers' activation energies in compounds by 27% on average (5 too high); and 4 tracers' diffusion coefficients in compounds by a factor of 110 on average (all too low). Those are in Al, Co, Cu, Mo, MoSi2, Ni2Si, Ni3Al, NiAl, TiAl and W, and we found no firm value for Ru, Rh or Ir. Only the compounds' tracers were outside our limits. Compounds were taken as exactly stoichiometric, though a slight excess of one element can move their energies by more than these misses."], "members": [{"member": "0.2 at.% more Mo", "r²SCAN": 1.05, "PBEsol": 1.01, "RPBE": 0.88}, {"member": "stoichiometric", "r²SCAN": 1.45, "PBEsol": 1.38, "RPBE": 1.25}, {"member": "0.2 at.% more Al", "note": "For the Al antisite with a vacancy: The search found other magnetic states, lower by up to 0.09 eV in r²SCAN. Their energies are used, but their structures weren't relaxed again. r²SCAN tends to overstate metals' magnetism.", "r²SCAN": 1.6, "PBEsol": 1.53, "RPBE": 1.38}], "agreement": {"margin": 0.05, "all methods": {"on_each_member's_sign": {"agree": 3, "disagree": 0}, "on_each_pair's_order": {"agree": 3, "disagree": 0}}, "PBEsol against r²SCAN": {"on_each_member's_sign": {"agree": 3, "disagree": 0}, "on_each_pair's_order": {"agree": 3, "disagree": 0}, "mean_difference": -0.06, "mean_absolute_difference_as_percent_of_the_mean_size": 4.4, "mean_absolute_difference_in_changes_between_members_as_percent_of_their_mean_size": 5.5}, "RPBE against r²SCAN": {"on_each_member's_sign": {"agree": 3, "disagree": 0}, "on_each_pair's_order": {"agree": 3, "disagree": 0}, "mean_difference": -0.197, "mean_absolute_difference_as_percent_of_the_mean_size": 14.4, "mean_absolute_difference_in_changes_between_members_as_percent_of_their_mean_size": 9.1}}}, {"quantity": "the activation energy for carrying Mo through the bulk, in the direction where it's least, in eV", "methods_and_checks": ["Plane-wave DFT, on the structures of each member's meta-GGA, which began from a learned potential's search. PBEsol and RPBE are single points. An activation energy is the slope of the net transport's Arrhenius plot at 300 °C, with dilute defects in equilibrium, and includes their formation. In a compound a tracer's can be lower. This method missed its lab check. The main method differed from the measured values of 12 energies of vacancies' formation and migration by 12% on average; 5 elements' activation energies of self-diffusion by 3% on average; 5 elements' diffusion coefficients at high temperatures by a factor of 6.9 on average (all too low); 7 tracers' activation energies in compounds by 27% on average (5 too high); and 4 tracers' diffusion coefficients in compounds by a factor of 110 on average (all too low). Those are in Al, Co, Cu, Mo, MoSi2, Ni2Si, Ni3Al, NiAl, TiAl and W, and we found no firm value for Ru, Rh or Ir. Only the compounds' tracers were outside our limits. Compounds were taken as exactly stoichiometric, though a slight excess of one element can move their energies by more than these misses."], "members": [{"member": "0.2 at.% more Mo", "r²SCAN": 2.17, "PBEsol": 2.11, "RPBE": 1.92}, {"member": "stoichiometric", "r²SCAN": 4.98, "PBEsol": 4.69, "RPBE": 4.49}, {"member": "0.2 at.% more Al", "note": "For the Al antisite with a vacancy: The search found other magnetic states, lower by up to 0.09 eV in r²SCAN. Their energies are used, but their structures weren't relaxed again. r²SCAN tends to overstate metals' magnetism.", "r²SCAN": 4.25, "PBEsol": 4.12, "RPBE": 3.82}], "agreement": {"margin": 0.05, "all methods": {"on_each_member's_sign": {"agree": 3, "disagree": 0}, "on_each_pair's_order": {"agree": 3, "disagree": 0}}, "PBEsol against r²SCAN": {"on_each_member's_sign": {"agree": 3, "disagree": 0}, "on_each_pair's_order": {"agree": 3, "disagree": 0}, "mean_difference": -0.16, "mean_absolute_difference_as_percent_of_the_mean_size": 4.2, "mean_absolute_difference_in_changes_between_members_as_percent_of_their_mean_size": 8.2}, "RPBE against r²SCAN": {"on_each_member's_sign": {"agree": 3, "disagree": 0}, "on_each_pair's_order": {"agree": 3, "disagree": 0}, "mean_difference": -0.39, "mean_absolute_difference_as_percent_of_the_mean_size": 10.3, "mean_absolute_difference_in_changes_between_members_as_percent_of_their_mean_size": 8.5}}}, {"quantity": "the activation energy for carrying whole formula units through the bulk, in the direction where it's least, in eV", "methods_and_checks": ["Plane-wave DFT, on the structures of each member's meta-GGA, which began from a learned potential's search. PBEsol and RPBE are single points. An activation energy is the slope of the net transport's Arrhenius plot at 300 °C, with dilute defects in equilibrium, and includes their formation. In a compound a tracer's can be lower. This method missed its lab check. The main method differed from the measured values of 12 energies of vacancies' formation and migration by 12% on average; 5 elements' activation energies of self-diffusion by 3% on average; 5 elements' diffusion coefficients at high temperatures by a factor of 6.9 on average (all too low); 7 tracers' activation energies in compounds by 27% on average (5 too high); and 4 tracers' diffusion coefficients in compounds by a factor of 110 on average (all too low). Those are in Al, Co, Cu, Mo, MoSi2, Ni2Si, Ni3Al, NiAl, TiAl and W, and we found no firm value for Ru, Rh or Ir. Only the compounds' tracers were outside our limits. Compounds were taken as exactly stoichiometric, though a slight excess of one element can move their energies by more than these misses."], "members": [{"member": "0.2 at.% more Mo", "r²SCAN": 2.17, "PBEsol": 2.11, "RPBE": 1.92}, {"member": "stoichiometric", "r²SCAN": 4.98, "PBEsol": 4.69, "RPBE": 4.49}, {"member": "0.2 at.% more Al", "note": "For the Al antisite with a vacancy: The search found other magnetic states, lower by up to 0.09 eV in r²SCAN. Their energies are used, but their structures weren't relaxed again. r²SCAN tends to overstate metals' magnetism.", "r²SCAN": 4.25, "PBEsol": 4.12, "RPBE": 3.82}], "agreement": {"margin": 0.05, "all methods": {"on_each_member's_sign": {"agree": 3, "disagree": 0}, "on_each_pair's_order": {"agree": 3, "disagree": 0}}, "PBEsol against r²SCAN": {"on_each_member's_sign": {"agree": 3, "disagree": 0}, "on_each_pair's_order": {"agree": 3, "disagree": 0}, "mean_difference": -0.16, "mean_absolute_difference_as_percent_of_the_mean_size": 4.2, "mean_absolute_difference_in_changes_between_members_as_percent_of_their_mean_size": 8.2}, "RPBE against r²SCAN": {"on_each_member's_sign": {"agree": 3, "disagree": 0}, "on_each_pair's_order": {"agree": 3, "disagree": 0}, "mean_difference": -0.39, "mean_absolute_difference_as_percent_of_the_mean_size": 10.3, "mean_absolute_difference_in_changes_between_members_as_percent_of_their_mean_size": 8.5}}}]}